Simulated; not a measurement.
{"material": "Fm-3m Co₂FeSi(110) on P-4m2 HgCdTe₂(100) [zincblende (110)]", "family": "metals on semiconductors and insulators", "design": {"substrate": "HgCdTe2", "film": "Co2FeSi", "fit": 1}, "method": "One abrupt interface between two stoichiometric slabs in vacuum, at 0 K, with the film strained to the substrate. Indices are on the axes of each space group's standard setting. Each crystal was relaxed beforehand in r²SCAN+rVV10 in VASP. The learned potential PET-MAD ranked its faces and endings, and with D3 chose the arrangement, and but for magnetic metals and some other magnets set the film's thinning and inner displacements and each slab's far face, which DFT holds as they are. r²SCAN+rVV10 in our DFT code (PAW, 480 eV, dipole correction) relaxed up to 6 Å on each side of the interface, and the same atoms of each slab alone, for up to three pairs of endings. The values are those of the pair with the highest work of separation less the cost of its two cuts, which is the potential's less what the bare slabs gain in DFT. Band edges are those of the unstrained bulk crystals in HSE06, plus any spin–orbit shift from r²SCAN in VASP, lined up by the atoms' potentials in each slab's middle, and followed to the interface along any field there.", "check_against_measurements": {"summary": "The barriers were compared with published measurements on 249 pairs, whatever face was measured and with a pair's two barriers related by its measured gap, and were 0.45 eV off for electrons and 0.53 for holes (root mean square), with the largest misses on wide gaps. Their differences between two substrates under one metal beat predicting none, though for electrons only narrowly without the gaps of over 5 eV, but those between two metals on one substrate didn't: they were 0.44 eV off against 0.38, though 70% of those measured at 0.2 eV or more had the right sign. The works were compared with those of 62 pairs, mostly from liquid drops on ceramics or glass and then raised by 28% (the median by which the solid metals' calculated surface energies exceed their liquids' measured surface tensions), and were 0.76 J/m² too high on average, most of all on nitrides, SiC and diamond, and their differences were worse than predicting none (1.04 against 0.54 J/m²). The dipole is unchecked. Where two metals' barriers were calculated to differ by 0.65 eV or more, the measured difference was typically a third of that, so a ranking of metals is the calculation's, and may not hold in real contacts. The 25 electron barriers that were calculated at 0.6 eV or less, with 1.5 eV or more for holes, were 0.5 eV too low on average. About a fifth of the library was added after this comparison: most of its magnets, ordered alloys and semimetals, every crystal of over 24 atoms, and those with Pr, Nd or a noble gas. Eleven electron barriers with those metals, seven of them Cr's, were then 0.77 eV off, or 0.43 without Cr on BN, which was 2.2 eV too low. Three more were stopped unfinished.", "properties": {"electron barrier": {"bar": "missed, with an error in a change of substrate of 0.63 eV, against a bar of 0.40 and 1.31 for predicting no change", "least_change_taken_as_resolved": "0.65 eV"}, "hole barrier": {"bar": "missed, with an error in a change of substrate of 0.80 eV, against a bar of 0.40 and 1.71 for predicting no change", "least_change_taken_as_resolved": "0.8 eV"}}, "failed": {"a barrier's change between two metals on one substrate": "an error of 0.44 eV, against a bar of 0.40 and 0.38 for predicting no change", "work of separation": "an error in a change of 1.04 J/m², against a bar of 0.45 and 0.54 for predicting no change"}}, "known_limit": "Against measurements of liquid metals on crystals with a gap, this method's works of separation did worse than predicting no change. They are those of ideal, clean faces, and can be many times the measured ones, above all on diamond, SiC and nitrides.", "warnings": ["Spin–orbit coupling may close or invert HgCdTe₂'s gap, which these edges don't allow for, so they may be out by a few tenths of an eV.", "r²SCAN often makes a magnetic metal's moments too large, as it may Co₂FeSi's.", "Under this face, HgCdTe₂'s ordered cell has planes with unlike shares of Hg and Cd, where a random alloy's are alike. So its bare levels and the values belong to this ordering and ending, and needn't be the alloy's.", "HgCdTe₂ is a small ordered cell, which stands for a crystal whose mixed atoms are usually disordered. Its gap and band edges may differ from a random one's by a few tenths of an eV.", "Nothing tests how far the two crystals would react in time, or whether this interface could be grown. Other faces, endings or oxygen contents can give very different values."], "caution": "Some of these results are doubtful; see the notes after them.", "substrate": {"formula": "HgCdTe2", "space_group": "P-4m2", "lattice_lengths_A": [4.609, 4.609, 6.555], "face": "(100)", "cells_in_the_ending": 1, "outer_planes_before_relaxing": "HgTe, CdTe at 2.3 Å", "on_the_relaxed_bare_face": "each element's outermost atom lies at a depth of 0.0 Å for Te, 0.8 Å for Hg and 2.4 Å for Cd", "hse06_gap_eV": 0.43, "r2scan_rvv10_gap_without_spin_orbit_coupling_eV": 0.29, "spin_orbit_coupling_included": true, "bare_ionisation_energy_eV": 5.2, "bare_electron_affinity_eV": 4.77}, "film": {"formula": "Co2FeSi", "space_group": "Fm-3m", "lattice_lengths_A": [5.587, 5.587, 5.587], "face": "(110)", "cells_in_the_ending": 1, "outer_planes_before_relaxing": "Co₂FeSi, Co₂FeSi at 2.0 Å", "on_the_relaxed_bare_face": "each element's outermost atom lies at a depth of 0.0 Å for Si, 0.0 Å for Fe and 0.2 Å for Co", "note": "The lattice lengths are the unstrained crystal's, and the bare levels the strained film's.", "bare_work_function_eV": 5.06}, "fit": "3 cells of Co₂FeSi(110) on 2 of HgCdTe₂(100), with [1-1-2] along [001], in 60.4 Å² and 112 atoms; the film is strained by −4.2% and −4.8% in the plane and +4.9% along its normal", "values": {"electron_barrier_eV": -0.22, "hole_barrier_eV": 0.65, "work_of_separation_J_per_m2": 1.48, "shortest_distance_across_A": 2.52, "interface_dipole_eV": 0.51}, "standard_errors": {"electron_barrier_eV": 0.22, "hole_barrier_eV": 0.22, "interface_dipole_eV": 0.22}, "definitions": {"electron_barrier_eV": "The substrate's conduction edge less the Fermi level.", "hole_barrier_eV": "The Fermi level less the substrate's valence edge.", "work_of_separation_J_per_m2": "The energy to part the interface into two relaxed slabs, with the film still strained.", "shortest_distance_across_A": "The shortest distance between an atom of the substrate and one of the film.", "interface_dipole_eV": "How far joining raises the film's levels against the substrate's, from where a common vacuum level puts them.", "standard_errors": "Rough allowances for tied endings, a field in a slab, charge in r²SCAN's bands or a semimetal's gap on the k-mesh. They aren't statistical, and leave out the method's own error."}, "search": ["the learned potential PET-MAD, with D3's dispersion, relaxed 32 placings of 2 pairs of endings, and has a work of separation of 1.37 J/m² for this one", "HgCdTe₂ ends, before relaxing and in one cell of its face, in HgTe, CdTe at 2.3 Å", "Co₂FeSi ends, before relaxing and in one cell of its face, in Co₂FeSi, Co₂FeSi at 2.0 Å", "HgCdTe₂'s indices are on its ordered cell's axes, and its (100) is the (110) face of its parent zincblende", "the potential has no spin, and was given Ni in place of Co and Cr in place of Fe", "in the search, magnetic Co₂FeSi kept its bulk's structure throughout"], "other_endings": ["in the same DFT with HgCdTe₂ ending in CdTe, HgTe at 2.3 Å, which ranks 0.11 J/m² behind: electron barrier −0.33 eV, hole barrier 0.76 eV, dipole +0.72 eV and work of separation 1.37 J/m², with a bare ionisation energy of 5.10 eV for HgCdTe₂ and Co–Te nearest across (its joined cell's furthest atom, of Te, moved 1.59 Å; less sure, for charge in r²SCAN's own bands, a negative barrier and a rearranged joined cell)"], "bonding": "shortest distance across 2.52 Å (Co–Te, the film's atom first); contacts within 1.17 times their covalent radii and 0.7 Å of both atoms' shortest: Co–Te 6.6 per nm² at 2.52–2.64 Å, Fe–Te 6.6 per nm² at 2.60–2.77 Å, Co–Hg 3.3 per nm² at 2.67–2.73 Å, Fe–Hg 3.3 per nm² at 2.73–2.82 Å", "magnetism": ["bulk Co₂FeSi is ferromagnetic, with 1.5 µB on Co and 3.1 µB on Fe and 6.0 µB for each formula unit, which came lowest from 10 collinear starts in VASP's r²SCAN before it was relaxed, by 186 meV for each magnetic atom; longer and non-collinear orders weren't tried, and the real crystal's may differ", "in our DFT code's spheres, which differ from VASP's, its magnetic atoms nearest the interface have 1.1 to 1.2 µB on Co and 2.9 to 3.0 µB on Fe, against 1.3 µB on Co and 3.1 µB on Fe at the bare face; inside the slab they have 1.4 µB on Co and 3.0 µB on Fe", "with spins started as in the bulk, the joined cell has 99.1 µB, and its parts 100.4"], "moments_of_the_structures_atoms_bohr_magnetons": [-0.0, -0.0, -0.0, -0.0, -0.0, -0.0, -0.0, -0.0, -0.0, -0.0, -0.0, -0.0, 0.0, -0.0, -0.0, -0.0, 0.0, -0.01, -0.01, 0.06, -0.0, -0.0, 0.0, -0.0, -0.0, 0.0, 0.0, -0.0, -0.0, 0.0, 0.0, -0.0, -0.0, 0.0, 0.0, -0.0, -0.0, 0.0, 0.0, 0.04, 1.46, 1.46, 2.99, -0.05, 1.42, 1.42, 2.94, -0.01, 1.44, 1.44, 2.99, -0.01, 1.42, 1.43, 2.98, -0.01, 1.36, 1.36, 2.88, -0.02, 1.23, 1.12, 3.01, -0.05, 1.46, 1.46, 2.99, -0.05, 1.42, 1.42, 2.94, -0.01, 1.44, 1.44, 2.98, -0.01, 1.42, 1.43, 2.98, -0.01, 1.36, 1.33, 2.88, -0.02, 1.16, 1.13, 2.91, -0.05, 1.46, 1.47, 2.99, -0.05, 1.42, 1.42, 2.94, -0.01, 1.44, 1.44, 2.98, -0.01, 1.43, 1.42, 2.98, -0.01, 1.33, 1.36, 2.87, -0.02, 1.08, 1.18, 2.9, -0.05], "structure": {"cell_A": [[0.0, 6.555, 0.0], [-9.218, 0.0, 0.0], [0.0, 0.0, 48.0]], "symbols": "Cd Te Hg Te Cd Te Hg Te Cd Te Hg Te Cd Te Hg Te Cd Te Hg Te Cd Te Hg Te Cd Te Hg Te Cd Te Hg Te Cd Te Hg Te Cd Te Hg Te Co Co Fe Si Co Co Fe Si Co Co Fe Si Co Co Fe Si Co Co Fe Si Co Co Fe Si Co Co Fe Si Co Co Fe Si Co Co Fe Si Co Co Fe Si Co Co Fe Si Co Co Fe Si Co Co Fe Si Co Co Fe Si Co Co Fe Si Co Co Fe Si Co Co Fe Si Co Co Fe Si", "substrate_atoms": 40, "positions_from_the_learned_potential_A": [[-2.3, 2.85, 7.88], [-4.61, 1.51, 7.06], [-4.61, 0.12, 9.49], [-2.3, 4.98, 9.65], [-2.3, 3.28, 11.91], [-4.61, 1.65, 11.91], [-4.61, 0.0, 14.21], [-2.3, 4.91, 14.21], [-2.3, 3.28, 16.52], [-4.61, 1.65, 16.52], [-4.61, 0.0, 18.82], [-2.3, 4.91, 18.82], [-2.3, 3.28, 21.13], [-4.61, 1.65, 21.13], [-4.61, 0.0, 23.43], [-2.3, 4.91, 23.43], [-2.14, 3.21, 25.65], [-4.54, 1.67, 25.78], [-4.45, 0.43, 28.31], [-1.49, 4.83, 28.45], [-6.91, 2.85, 7.88], [-9.21, 1.51, 7.06], [-9.22, 0.12, 9.49], [-6.91, 4.98, 9.65], [-6.91, 3.28, 11.91], [0.0, 1.65, 11.91], [0.0, 0.0, 14.21], [-6.91, 4.91, 14.21], [-6.91, 3.28, 16.52], [0.0, 1.65, 16.52], [0.0, 0.0, 18.82], [-6.91, 4.91, 18.82], [-6.91, 3.28, 21.13], [0.0, 1.65, 21.13], [0.0, 0.0, 23.43], [-6.91, 4.91, 23.43], [-7.05, 3.01, 25.46], [-0.07, 1.36, 25.88], [-7.0, 5.61, 27.22], [-7.45, 2.57, 28.55], [-6.75, 0.42, 40.94], [-8.28, 4.79, 40.94], [-9.05, 0.42, 40.94], [-1.37, 4.79, 40.94], [-0.6, 5.88, 38.86], [-8.28, 1.51, 38.86], [-9.05, 3.7, 38.86], [-7.52, 5.88, 38.86], [-6.75, 0.42, 36.79], [-8.28, 4.79, 36.79], [-9.05, 0.42, 36.79], [-1.37, 4.79, 36.79], [-0.6, 5.88, 34.72], [-8.28, 1.51, 34.72], [-9.05, 3.7, 34.72], [-7.52, 5.88, 34.72], [-6.75, 0.42, 32.65], [-8.28, 4.79, 32.65], [-9.05, 0.42, 32.65], [-1.37, 4.79, 32.65], [-0.6, 5.88, 30.57], [-8.28, 1.51, 30.57], [-9.05, 3.7, 30.57], [-7.52, 5.88, 30.57], [-0.6, 2.6, 40.94], [-2.14, 0.42, 40.94], [-2.91, 2.6, 40.94], [-4.44, 0.42, 40.94], [-3.68, 1.51, 38.86], [-2.14, 3.7, 38.86], [-2.91, 5.88, 38.86], [-1.37, 1.51, 38.86], [-0.6, 2.6, 36.79], [-2.14, 0.42, 36.79], [-2.91, 2.6, 36.79], [-4.44, 0.42, 36.79], [-3.68, 1.51, 34.72], [-2.14, 3.7, 34.72], [-2.91, 5.88, 34.72], [-1.37, 1.51, 34.72], [-0.6, 2.6, 32.65], [-2.14, 0.42, 32.65], [-2.91, 2.6, 32.65], [-4.44, 0.42, 32.65], [-3.68, 1.51, 30.57], [-2.14, 3.7, 30.57], [-2.91, 5.88, 30.57], [-1.37, 1.51, 30.57], [-3.68, 4.79, 40.94], [-5.21, 2.6, 40.94], [-5.98, 4.79, 40.94], [-7.52, 2.6, 40.94], [-6.75, 3.7, 38.86], [-5.21, 5.88, 38.86], [-5.98, 1.51, 38.86], [-4.44, 3.7, 38.86], [-3.68, 4.79, 36.79], [-5.21, 2.6, 36.79], [-5.98, 4.79, 36.79], [-7.52, 2.6, 36.79], [-6.75, 3.7, 34.72], [-5.21, 5.88, 34.72], [-5.98, 1.51, 34.72], [-4.44, 3.7, 34.72], [-3.68, 4.79, 32.65], [-5.21, 2.6, 32.65], [-5.98, 4.79, 32.65], [-7.52, 2.6, 32.65], [-6.75, 3.7, 30.57], [-5.21, 5.88, 30.57], [-5.98, 1.51, 30.57], [-4.44, 3.7, 30.57]], "relaxed_positions_A": [[-2.3, 2.85, 7.88], [-4.61, 1.51, 7.06], [-4.61, 0.12, 9.49], [-2.3, 4.98, 9.65], [-2.3, 3.28, 11.91], [-4.61, 1.65, 11.91], [-4.61, 0.0, 14.21], [-2.3, 4.91, 14.21], [-2.3, 3.28, 16.52], [-4.61, 1.65, 16.52], [-4.61, 0.0, 18.82], [-2.3, 4.91, 18.82], [-2.3, 3.28, 21.13], [-4.61, 1.65, 21.13], [-4.61, 0.0, 23.43], [-2.3, 4.91, 23.43], [-2.07, 3.22, 25.68], [-4.48, 1.68, 25.78], [-4.44, 0.44, 28.34], [-1.53, 4.76, 28.4], [-6.91, 2.85, 7.88], [-9.21, 1.51, 7.06], [-9.22, 0.12, 9.49], [-6.91, 4.98, 9.65], [-6.91, 3.28, 11.91], [0.0, 1.65, 11.91], [0.0, 0.0, 14.21], [-6.91, 4.91, 14.21], [-6.91, 3.28, 16.52], [0.0, 1.65, 16.52], [0.0, 0.0, 18.82], [-6.91, 4.91, 18.82], [-6.91, 3.28, 21.13], [0.0, 1.65, 21.13], [0.0, 0.0, 23.43], [-6.91, 4.91, 23.43], [-6.97, 3.02, 25.49], [-0.0, 1.37, 25.83], [-6.83, 5.5, 27.23], [-7.46, 2.5, 28.57], [-6.79, 0.37, 40.79], [-8.33, 4.74, 40.79], [-9.09, 0.37, 40.79], [-1.41, 4.74, 40.79], [-0.65, 5.84, 38.72], [-8.33, 1.47, 38.72], [-9.09, 3.65, 38.72], [-7.56, 5.84, 38.72], [-6.79, 0.37, 36.65], [-8.33, 4.74, 36.65], [-9.09, 0.37, 36.65], [-1.41, 4.74, 36.65], [-0.64, 5.84, 34.63], [-8.33, 1.46, 34.63], [-9.1, 3.65, 34.62], [-7.56, 5.83, 34.61], [-6.79, 0.39, 32.63], [-8.34, 4.72, 32.61], [-9.11, 0.36, 32.59], [-1.41, 4.74, 32.53], [-0.64, 5.85, 30.62], [-8.35, 1.45, 30.69], [-9.11, 3.66, 30.34], [-7.55, 5.85, 30.61], [-0.65, 2.56, 40.79], [-2.18, 0.37, 40.79], [-2.95, 2.56, 40.79], [-4.49, 0.37, 40.79], [-3.72, 1.47, 38.72], [-2.18, 3.65, 38.72], [-2.95, 5.84, 38.72], [-1.41, 1.47, 38.72], [-0.65, 2.56, 36.65], [-2.18, 0.37, 36.65], [-2.95, 2.56, 36.65], [-4.49, 0.37, 36.65], [-3.71, 1.47, 34.63], [-2.18, 3.65, 34.63], [-2.95, 5.83, 34.62], [-1.42, 1.46, 34.6], [-0.64, 2.57, 32.6], [-2.19, 0.34, 32.61], [-2.95, 2.56, 32.59], [-4.49, 0.37, 32.56], [-3.72, 1.48, 30.69], [-2.2, 3.63, 30.63], [-2.97, 5.85, 30.33], [-1.43, 1.46, 30.59], [-3.72, 4.74, 40.79], [-5.25, 2.56, 40.79], [-6.02, 4.74, 40.79], [-7.56, 2.56, 40.79], [-6.79, 3.65, 38.72], [-5.25, 5.84, 38.72], [-6.02, 1.47, 38.72], [-4.49, 3.65, 38.72], [-3.72, 4.74, 36.65], [-5.25, 2.56, 36.65], [-6.02, 4.74, 36.65], [-7.56, 2.56, 36.65], [-6.79, 3.66, 34.64], [-5.26, 5.83, 34.63], [-6.02, 1.47, 34.63], [-4.48, 3.65, 34.6], [-3.7, 4.75, 32.61], [-5.27, 2.55, 32.63], [-6.01, 4.75, 32.6], [-7.56, 2.56, 32.58], [-6.79, 3.68, 30.7], [-5.26, 5.83, 30.66], [-6.0, 1.45, 30.46], [-4.5, 3.65, 30.59]], "largest_force_eV_per_A": 0.031}, "notes_on_the_results": {"warnings": ["The Fermi level has reached r²SCAN's own conduction band, whose carriers hold it back, so the barriers are less sure. The edges are read just behind the relaxed atoms.", "A negative barrier's size isn't reliable, since the edges were corrected after the charge had settled, and the k-mesh misses the band's extremum. It means that there is little or no barrier, and that the other is about the gap.", "The joined cell has rearranged, moving an atom of Hg in HgCdTe₂ by 2.7 Å, and another search could end elsewhere.", "The crystals have begun to react or mix, and the values include that. These atoms have lost at least half of their shortest bonds to their own crystal, and are bonded to the other: 1 Te of HgCdTe₂ (from Hg to Co)."]}, "run_times": ["structure search with the learned potential PET-MAD and D3 (112 atoms): 148 s on 16 vCPUs (Intel Xeon).", "r²SCAN+rVV10 potentials and edges of a bulk crystal in our DFT code (4 atoms): 4 s on 16 vCPUs (AMD EPYC).", "HSE06 band edges of a bulk crystal in our DFT code (4 atoms): 8 s on 16 vCPUs (AMD EPYC).", "r²SCAN+rVV10 relaxation of a slab in our DFT code, 5 runs (40 to 112 atoms): 84 to 3,561 s each on 16 vCPUs (Intel Xeon).", "r²SCAN+rVV10 single point of a slab in our DFT code, 2 runs (112 atoms): 585 to 911 s each on 60 vCPUs (Intel Xeon).", "r²SCAN+rVV10 single point of a slab in our DFT code, 3 runs (40 to 72 atoms): 85 to 513 s each on 16 vCPUs (AMD EPYC, Intel Xeon)."]}